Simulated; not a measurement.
{"material": "P6₃/mmc Ti(0001) on F-43m AlP(111)A", "family": "metals on semiconductors and insulators", "design": {"substrate": "AlP", "film": "Ti", "fit": 1}, "method": "One abrupt interface between two stoichiometric slabs in vacuum, at 0 K, with the film strained to the substrate. Indices are on the axes of each space group's standard setting. Each crystal was relaxed beforehand in r²SCAN+rVV10 in VASP. The learned potential PET-MAD ranked its faces and endings, and with D3 chose the arrangement, and but for magnetic metals and some other magnets set the film's thinning and inner displacements and each slab's far face, which DFT holds as they are. r²SCAN+rVV10 in our DFT code (PAW, 480 eV, dipole correction) relaxed up to 6 Å on each side of the interface, and the same atoms of each slab alone, for up to three pairs of endings. The values are those of the pair with the highest work of separation less the cost of its two cuts, which is the potential's less what the bare slabs gain in DFT. Band edges are those of the unstrained bulk crystals in HSE06, plus any spin–orbit shift from r²SCAN in VASP, lined up by the atoms' potentials in each slab's middle, and followed to the interface along any field there.", "check_against_measurements": {"summary": "The barriers were compared with published measurements on 249 pairs, whatever face was measured and with a pair's two barriers related by its measured gap, and were 0.45 eV off for electrons and 0.53 for holes (root mean square), with the largest misses on wide gaps. Their differences between two substrates under one metal beat predicting none, though for electrons only narrowly without the gaps of over 5 eV, but those between two metals on one substrate didn't: they were 0.44 eV off against 0.38, though 70% of those measured at 0.2 eV or more had the right sign. The works were compared with those of 62 pairs, mostly from liquid drops on ceramics or glass and then raised by 28% (the median by which the solid metals' calculated surface energies exceed their liquids' measured surface tensions), and were 0.76 J/m² too high on average, most of all on nitrides, SiC and diamond, and their differences were worse than predicting none (1.04 against 0.54 J/m²). The dipole is unchecked. Where two metals' barriers were calculated to differ by 0.65 eV or more, the measured difference was typically a third of that, so a ranking of metals is the calculation's, and may not hold in real contacts. The 25 electron barriers that were calculated at 0.6 eV or less, with 1.5 eV or more for holes, were 0.5 eV too low on average. About a fifth of the library was added after this comparison: most of its magnets, ordered alloys and semimetals, every crystal of over 24 atoms, and those with Pr, Nd or a noble gas. Eleven electron barriers with those metals, seven of them Cr's, were then 0.77 eV off, or 0.43 without Cr on BN, which was 2.2 eV too low. Three more were stopped unfinished.", "properties": {"electron barrier": {"bar": "missed, with an error in a change of substrate of 0.63 eV, against a bar of 0.40 and 1.31 for predicting no change", "least_change_taken_as_resolved": "0.65 eV"}, "hole barrier": {"bar": "missed, with an error in a change of substrate of 0.80 eV, against a bar of 0.40 and 1.71 for predicting no change", "least_change_taken_as_resolved": "0.8 eV"}}, "failed": {"a barrier's change between two metals on one substrate": "an error of 0.44 eV, against a bar of 0.40 and 0.38 for predicting no change", "work of separation": "an error in a change of 1.04 J/m², against a bar of 0.45 and 0.54 for predicting no change"}}, "warnings": ["Nothing tests whether the two crystals would react, or whether this interface could be grown. Other faces, endings or oxygen contents can give very different values."], "caution": "Some of these results are doubtful; see the notes after them.", "substrate": {"formula": "AlP", "space_group": "F-43m", "lattice_lengths_A": [5.464, 5.464, 5.464], "face": "(111)A", "cells_in_the_ending": 4, "outer_planes_before_relaxing": "P, Al₄ at 2.4 Å", "hse06_gap_eV": 2.27, "r2scan_rvv10_gap_without_spin_orbit_coupling_eV": 1.86, "spin_orbit_coupling_included": false, "bare_ionisation_energy_eV": 6.55, "bare_electron_affinity_eV": 4.28}, "film": {"formula": "Ti", "space_group": "P6_3/mmc", "lattice_lengths_A": [2.93, 2.93, 4.638], "face": "(0001)", "cells_in_the_ending": 1, "outer_planes_before_relaxing": "Ti, Ti at 2.3 Å", "note": "The lattice lengths are the unstrained crystal's, and the bare levels the strained film's.", "bare_work_function_eV": 4.7}, "fit": "7 cells of Ti(0001) on 4 of AlP(111)A, with [1-540] along [10-1], in 51.7 Å² and 91 atoms; the film is strained by −0.3% and −0.3% in the plane and +0.3% along its normal", "values": {"electron_barrier_eV": 0.53, "hole_barrier_eV": 1.74, "work_of_separation_J_per_m2": 3.27, "shortest_distance_across_A": 2.41, "interface_dipole_eV": -0.11}, "standard_errors": {"work_of_separation_J_per_m2": 0.14, "electron_barrier_eV": 0.05, "hole_barrier_eV": 0.05, "interface_dipole_eV": 0.63, "shortest_distance_across_A": 0.09}, "definitions": {"electron_barrier_eV": "The substrate's conduction edge less the Fermi level.", "hole_barrier_eV": "The Fermi level less the substrate's valence edge.", "work_of_separation_J_per_m2": "The energy to part the interface into two relaxed slabs, with the film still strained.", "shortest_distance_across_A": "The shortest distance between an atom of the substrate and one of the film.", "interface_dipole_eV": "How far joining raises the film's levels against the substrate's, from where a common vacuum level puts them.", "standard_errors": "Rough allowances for tied endings, a field in a slab, charge in r²SCAN's bands or a semimetal's gap on the k-mesh. They aren't statistical, and leave out the method's own error."}, "search": ["the learned potential PET-MAD, with D3's dispersion, relaxed 32 placings of 2 pairs of endings, and has a work of separation of 3.38 J/m² for this one", "AlP(111)A is made neutral by a partly filled outer plane, and ends, before relaxing and in 4 cells of its face, in P, Al₄ at 2.4 Å", "Ti ends, before relaxing and in one cell of its face, in Ti, Ti at 2.3 Å"], "other_endings": ["in the same DFT with AlP ending in Al₃, P₄ at 0.8 Å, which ranks 0.08 J/m² behind: electron barrier 0.43 eV, hole barrier 1.84 eV, dipole +1.15 eV and work of separation 2.99 J/m² (its joined cell's furthest atom, of Al, moved 0.66 Å)", "another pair of endings ties with the first, in this ranking or in the potential's alone, so its values could have come first"], "bonding": "shortest distance across 2.41 Å (Ti–P, the film's atom first); contacts within 1.17 times their covalent radii and 0.7 Å of both atoms' shortest: Ti–P 21.3 per nm² at 2.41–2.86 Å, Ti–Al 23.2 per nm² at 2.67–3.17 Å", "structure": {"cell_A": [[7.727, 0.0, 0.0], [3.863, 6.692, 0.0], [0.0, 0.0, 44.8]], "symbols": "P P P Al Al Al Al P P P P Al Al Al Al P P P P Al Al Al Al P P P P Al Al Al Al P P P P Al Al Al Al P P P P Al Al Al Al P P P P Al Al Al Al P Ti Ti Ti Ti Ti Ti Ti Ti Ti Ti Ti Ti Ti Ti Ti Ti Ti Ti Ti Ti Ti Ti Ti Ti Ti Ti Ti Ti Ti Ti Ti Ti Ti Ti Ti", "substrate_atoms": 56, "positions_from_the_learned_potential_A": [[3.9, 2.26, 6.76], [5.79, 5.53, 6.76], [7.69, 2.26, 6.76], [0.4, 0.23, 7.75], [1.93, 2.89, 7.75], [3.46, 0.23, 7.75], [5.79, 3.35, 7.72], [5.8, 3.35, 10.09], [7.75, 6.68, 10.07], [9.66, 3.37, 10.07], [11.57, 6.68, 10.07], [1.93, 1.12, 10.86], [3.88, 4.46, 10.86], [5.8, 1.14, 10.86], [7.71, 4.46, 10.86], [7.73, 4.46, 13.23], [5.8, 1.12, 13.23], [3.86, 4.46, 13.23], [1.93, 1.12, 13.23], [3.86, 2.23, 14.02], [5.8, 5.58, 14.02], [7.73, 2.23, 14.02], [9.66, 5.58, 14.02], [9.66, 5.58, 16.38], [7.73, 2.23, 16.38], [5.8, 5.58, 16.38], [3.86, 2.23, 16.38], [5.8, 3.35, 17.17], [7.73, 6.69, 17.17], [1.93, 3.35, 17.17], [3.86, 6.69, 17.17], [0.0, 0.0, 19.54], [1.93, 3.35, 19.54], [7.73, 6.69, 19.54], [5.8, 3.35, 19.54], [7.73, 4.46, 20.33], [5.8, 1.12, 20.33], [3.86, 4.46, 20.33], [1.93, 1.12, 20.33], [1.94, 1.13, 22.71], [3.86, 4.45, 22.69], [5.78, 1.1, 22.72], [7.75, 4.44, 22.7], [9.67, 5.56, 23.48], [7.71, 2.21, 23.47], [5.8, 5.58, 23.38], [3.86, 2.25, 23.51], [3.9, 2.33, 25.93], [5.82, 5.6, 25.69], [7.61, 2.13, 25.84], [9.76, 5.54, 25.88], [3.94, 6.65, 26.78], [9.52, 3.27, 26.47], [3.91, 0.01, 26.35], [5.86, 3.44, 26.73], [5.86, 1.13, 29.27], [3.58, 3.2, 38.04], [4.13, 1.61, 35.87], [3.58, 3.2, 33.51], [4.23, 1.75, 31.21], [3.38, 4.07, 28.46], [3.02, 0.33, 38.04], [7.44, 5.43, 35.87], [3.03, 0.33, 33.51], [7.28, 5.41, 30.98], [3.37, 1.43, 28.64], [8.54, 2.24, 38.04], [1.37, 0.65, 35.87], [8.55, 2.25, 33.51], [1.61, 0.85, 31.2], [8.12, 2.4, 28.61], [4.13, 6.07, 38.04], [4.68, 4.47, 35.87], [4.13, 6.07, 33.51], [4.58, 4.54, 31.4], [3.98, 6.39, 29.47], [5.78, 1.29, 38.04], [10.2, 6.39, 35.87], [5.79, 1.29, 33.51], [9.93, 6.27, 31.29], [5.78, 3.55, 29.43], [9.09, 5.11, 38.04], [9.65, 3.52, 35.87], [9.1, 5.11, 33.51], [9.58, 3.56, 30.9], [8.86, 5.53, 28.62], [6.34, 4.15, 38.04], [6.89, 2.56, 35.87], [6.34, 4.16, 33.51], [7.03, 2.26, 31.27], [6.12, 5.75, 28.21]], "relaxed_positions_A": [[3.9, 2.26, 6.76], [5.79, 5.53, 6.76], [7.69, 2.26, 6.76], [0.4, 0.23, 7.75], [1.93, 2.89, 7.75], [3.46, 0.23, 7.75], [5.79, 3.35, 7.72], [5.8, 3.35, 10.09], [7.75, 6.68, 10.07], [9.66, 3.37, 10.07], [11.57, 6.68, 10.07], [1.93, 1.12, 10.86], [3.88, 4.46, 10.86], [5.8, 1.14, 10.86], [7.71, 4.46, 10.86], [7.73, 4.46, 13.23], [5.8, 1.12, 13.23], [3.86, 4.46, 13.23], [1.93, 1.12, 13.23], [3.86, 2.23, 14.02], [5.8, 5.58, 14.02], [7.73, 2.23, 14.02], [9.66, 5.58, 14.02], [9.66, 5.58, 16.38], [7.73, 2.23, 16.38], [5.8, 5.58, 16.38], [3.86, 2.23, 16.38], [5.8, 3.35, 17.17], [7.73, 6.69, 17.17], [1.93, 3.35, 17.17], [3.86, 6.69, 17.17], [0.0, 0.0, 19.54], [1.93, 3.35, 19.54], [7.73, 6.69, 19.54], [5.8, 3.35, 19.54], [7.73, 4.46, 20.33], [5.8, 1.12, 20.33], [3.86, 4.46, 20.33], [1.93, 1.12, 20.33], [1.95, 1.13, 22.7], [3.85, 4.49, 22.68], [5.8, 1.13, 22.7], [7.73, 4.44, 22.71], [9.65, 5.6, 23.48], [7.74, 2.21, 23.52], [5.8, 5.58, 23.43], [3.88, 2.27, 23.47], [3.93, 2.36, 25.84], [5.81, 5.54, 25.77], [7.72, 2.1, 25.9], [9.66, 5.6, 25.86], [3.88, 6.59, 26.87], [9.62, 3.32, 26.56], [3.84, 0.1, 26.44], [5.89, 3.33, 26.8], [5.94, 1.09, 29.27], [3.55, 3.25, 38.17], [4.11, 1.66, 36.0], [3.56, 3.26, 33.64], [4.23, 1.84, 31.38], [3.25, 3.8, 28.96], [3.0, 0.39, 38.17], [7.42, 5.49, 36.0], [3.0, 0.39, 33.64], [7.23, 5.54, 30.98], [3.39, 1.15, 28.99], [8.52, 2.3, 38.17], [1.35, 0.71, 36.0], [8.52, 2.3, 33.64], [1.58, 0.91, 31.29], [8.23, 2.34, 28.7], [4.11, 6.12, 38.17], [4.66, 4.53, 36.0], [4.11, 6.13, 33.64], [4.58, 4.52, 31.5], [3.98, 6.29, 29.57], [5.76, 1.34, 38.17], [10.18, 6.44, 36.0], [5.76, 1.35, 33.64], [9.87, 6.32, 31.39], [5.89, 3.49, 29.51], [9.07, 5.17, 38.17], [9.63, 3.57, 36.0], [9.08, 5.17, 33.64], [9.41, 3.65, 31.2], [8.92, 5.44, 28.61], [6.31, 4.21, 38.17], [6.87, 2.62, 36.0], [6.32, 4.21, 33.64], [6.98, 2.29, 31.44], [6.1, 5.67, 28.25]], "largest_force_eV_per_A": 0.077}, "notes_on_the_results": {"known_limit": "The crystals have begun to react or mix, which the values include, where atoms have lost at least half of their shortest bonds to their own crystal and are bonded to the other: 1 P of AlP (from Al to Ti). Against measurements of liquid metals on crystals with a gap, this method's works of separation did worse than predicting no change. They are those of ideal, clean faces, and can be many times the measured ones, above all on diamond, SiC and nitrides. Our DFT code often warns that a k-mesh, which is shifted off Γ, lacks the crystal's symmetry. For 107 bulk crystals with that warning, the HSE06 gaps were within 0.1 eV of VASP's. Its effect on the slabs is untested.", "warnings": ["The slab of AlP carries a field, by which its levels are put 0.31 eV lower at the interface than in its middle. The values are less sure for that.", "Alone, the slab of AlP has states deep in its gap, as a face that isn't fully reconstructed does. Its bare levels, the dipole and the work may therefore be far from a real surface's.", "The joined cell has rearranged, moving an atom of P in AlP by 2.1 Å and an atom of Ti in Ti by 2.2 Å, and another search could end elsewhere.", "Alone, the slab of AlP has rearranged, moving an atom of P by 2.3 Å. Its bare levels are that slab's, and the work is measured against it."]}, "run_times": ["structure search with the learned potential PET-MAD and D3 (91 atoms): 310 s on 16 vCPUs (AMD EPYC).", "r²SCAN+rVV10 potentials and edges of a bulk crystal in our DFT code (2 atoms): 12 s on 16 vCPUs (AMD EPYC).", "HSE06 band edges of a bulk crystal in our DFT code (2 atoms): 4 s on 16 vCPUs (AMD EPYC).", "r²SCAN+rVV10 relaxation of a slab in our DFT code, 5 runs (35 to 91 atoms): 57 to 585 s each on 16 vCPUs (AMD EPYC, Intel Xeon).", "r²SCAN+rVV10 single point of a slab in our DFT code, 5 runs (35 to 91 atoms): 35 to 383 s each on 16 vCPUs (AMD EPYC, Intel Xeon)."]}